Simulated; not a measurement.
{"series": "Adsorption of AcOH on hexagonal La₂O₃(0001)", "what_changes": "how the surface is ended", "about": "These values are gathered from the members' own records, and the series may have further members that aren't given here. A pair of members is compared in the methods that have both. The methods disagree on it if two put it in opposite orders, each by more than any stated margin, and it's otherwise too close to tell if one is within that margin. Signs are counted likewise. A percentage is null where the mean size is within the margin. Agreement between methods doesn't show that they're right.", "quantities": [{"quantity": "adsorption energy, in eV", "methods_and_checks": ["Plane-wave PAW DFT, with one adsorbate in a periodic slab's cell. A learned potential proposed the poses, r²SCAN+rVV10 relaxed the best, and the other functionals took its lowest structure, which they relaxed again on metals and left as it was elsewhere, so another form may be lower in them. Each value is for the lowest structure found in which the adsorbate stays whole, counted from the clean slab and the free adsorbate, and is negative for binding. A member that reacted in every start, or in effect in its lowest structure, is missing. Reactions weren't searched for and no barrier was calculated, so a member with no remark on a lower product may be only metastable too. Members can also differ in their cell, as each one's coverage shows, and unlike surfaces in their slab's thickness and in how fully they're ended."], "members": [{"member": "bare hexagonal La₂O₃(0001)", "note": "0.8 per nm²; O bonded to the surface's La at 2.43 Å; the search also met a lower product of a reaction, at -1.89 eV in r²SCAN+rVV10", "r²SCAN+rVV10": -1.06, "rev-vdW-DF2": -0.79, "RPBE-D3": -0.4, "HSE06-D3": -1.15, "ωB97M-V": -1.08}, {"member": "fluorinated hexagonal La₂O₃(0001), with 15.0 F per nm²", "note": "0.8 per nm²; O bonded to the surface's La at 2.52 Å, hydrogen-bonded; counted from a metastable form of the clean slab; its class is unchecked against measurements", "r²SCAN+rVV10": -1.13, "rev-vdW-DF2": -1.01, "RPBE-D3": -0.87, "HSE06-D3": -1.11, "ωB97M-V": -1.11}, {"member": "hydroxylated hexagonal La₂O₃(0001), with 10.0 OH per nm²", "note": "0.8 per nm²; O bonded to the surface's La at 2.55 Å, hydrogen-bonded, with 1 La–O bond of the slab opened; counted from a metastable form of the clean slab; the search also met a lower product of a reaction, at -1.98 eV in r²SCAN+rVV10; its class is unchecked against measurements", "r²SCAN+rVV10": -0.88, "rev-vdW-DF2": -0.66, "RPBE-D3": -0.37, "HSE06-D3": -0.86, "ωB97M-V": -0.84}], "agreement": {"margin": 0.05, "all methods": {"on_each_member's_sign": {"agree": 3, "disagree": 0}, "on_each_pair's_order": {"agree": 1, "disagree": 0, "too_close_to_tell": 2}}, "rev-vdW-DF2 against r²SCAN+rVV10": {"on_each_member's_sign": {"agree": 3, "disagree": 0}, "on_each_pair's_order": {"agree": 3, "disagree": 0}, "mean_difference": 0.203, "mean_absolute_difference_as_percent_of_the_mean_size": 19.9, "mean_absolute_difference_in_changes_between_members_as_percent_of_their_mean_size": 60.0}, "RPBE-D3 against r²SCAN+rVV10": {"on_each_member's_sign": {"agree": 3, "disagree": 0}, "on_each_pair's_order": {"agree": 2, "disagree": 0, "too_close_to_tell": 1}, "mean_difference": 0.477, "mean_absolute_difference_as_percent_of_the_mean_size": 46.6, "mean_absolute_difference_in_changes_between_members_as_percent_of_their_mean_size": 160.0}, "HSE06-D3 against r²SCAN+rVV10": {"on_each_member's_sign": {"agree": 3, "disagree": 0}, "on_each_pair's_order": {"agree": 2, "disagree": 0, "too_close_to_tell": 1}, "mean_difference": -0.0167, "mean_absolute_difference_as_percent_of_the_mean_size": 4.2, "mean_absolute_difference_in_changes_between_members_as_percent_of_their_mean_size": 44.0}, "ωB97M-V against r²SCAN+rVV10": {"on_each_member's_sign": {"agree": 3, "disagree": 0}, "on_each_pair's_order": {"agree": 2, "disagree": 0, "too_close_to_tell": 1}, "mean_difference": 0.0133, "mean_absolute_difference_as_percent_of_the_mean_size": 2.6, "mean_absolute_difference_in_changes_between_members_as_percent_of_their_mean_size": 24.0}}}]}